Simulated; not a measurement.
{"series": "Adsorption of the chlorosilanes on TiN(111), with a full layer of NH in the places of the next N", "what_changes": "the number of Cl", "about": "These values are gathered from the members' own records, and the series may have further members that aren't given here. A pair of members is compared in the methods that have both. The methods disagree on it if two put it in opposite orders, each by more than any stated margin, and it's otherwise too close to tell if one is within that margin. Signs are counted likewise. A percentage is null where the mean size is within the margin. Agreement between methods doesn't show that they're right.", "quantities": [{"quantity": "adsorption energy, in eV", "methods_and_checks": ["Plane-wave PAW DFT, with one adsorbate in a periodic slab's cell. A learned potential proposed the poses, r²SCAN+rVV10 relaxed the best, and the other functionals took its lowest structure, which they relaxed again on metals and left as it was elsewhere, so another form may be lower in them. Each value is for the lowest structure found in which the adsorbate stays whole, counted from the clean slab and the free adsorbate, and is negative for binding. A member that reacted in every start, or in effect in its lowest structure, is missing. Reactions weren't searched for and no barrier was calculated, so a member with no remark on a lower product may be only metastable too. Members can also differ in their cell, as each one's coverage shows, and unlike surfaces in their slab's thickness and in how fully they're ended."], "members": [{"member": "SiH4", "note": "1.1 per nm²; no bond to the surface; its class is unchecked against measurements", "r²SCAN+rVV10": -0.21, "rev-vdW-DF2": -0.2, "vdW-DF2": -0.21}, {"member": "SiH3Cl", "note": "1.1 per nm²; no bond to the surface; its class is unchecked against measurements", "r²SCAN+rVV10": -0.29, "rev-vdW-DF2": -0.26, "vdW-DF2": -0.28}, {"member": "SiH2Cl2", "note": "1.1 per nm²; no bond to the surface; its class is unchecked against measurements", "r²SCAN+rVV10": -0.35, "rev-vdW-DF2": -0.31, "vdW-DF2": -0.34}, {"member": "SiHCl3", "note": "1.1 per nm²; no bond to the surface; its class is unchecked against measurements", "r²SCAN+rVV10": -0.39, "rev-vdW-DF2": -0.34, "vdW-DF2": -0.38}, {"member": "SiCl4", "note": "1.1 per nm²; no bond to the surface; its class is unchecked against measurements", "r²SCAN+rVV10": -0.4, "rev-vdW-DF2": -0.35, "vdW-DF2": -0.4}], "agreement": {"margin": 0.05, "all methods": {"on_each_member's_sign": {"agree": 5, "disagree": 0}, "on_each_pair's_order": {"agree": 6, "disagree": 0, "too_close_to_tell": 4}}, "rev-vdW-DF2 against r²SCAN+rVV10": {"on_each_member's_sign": {"agree": 5, "disagree": 0}, "on_each_pair's_order": {"agree": 6, "disagree": 0, "too_close_to_tell": 4}, "mean_difference": 0.036, "mean_absolute_difference_as_percent_of_the_mean_size": 11.0, "mean_absolute_difference_in_changes_between_members_as_percent_of_their_mean_size": 20.8}, "vdW-DF2 against r²SCAN+rVV10": {"on_each_member's_sign": {"agree": 5, "disagree": 0}, "on_each_pair's_order": {"agree": 7, "disagree": 0, "too_close_to_tell": 3}, "mean_difference": 0.006, "mean_absolute_difference_as_percent_of_the_mean_size": 1.8, "mean_absolute_difference_in_changes_between_members_as_percent_of_their_mean_size": 6.2}}}]}